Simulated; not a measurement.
{"title": "Ordered monolayers of R–COOH (R = ethyl) on bare α-Al₂O₃(0001)", "method": "Plane-wave PAW DFT in VASP 6.6.1, at 0 K with no vibrations. rev-vdW-DF2 relaxed the structures, and r²SCAN+rVV10, optB88-vdW and BEEF-vdW are single points on those. The three vdW-DFs use VASP's recommended PAW datasets at 500 eV, and r²SCAN+rVV10 harder ones at 600 eV. The single points have real-space projectors, a dipole correction and on a metal a finer mesh of k-points than the relaxations. Smearing is Gaussian, of 0.15 eV on a metal and otherwise 0.03, and energies are extrapolated to none. At each density, rigid molecules with extended chains were packed from random starts, the learned potential PET-MAD-S with D3 relaxed and varied the best of those, and DFT relaxed the lowest few. The free molecule is the lowest of up to four conformers, with its chain extended. A second search on the potential began from the lowest arrangements of the heads and their protons that it had found with ethyl tails. Where a layer seemed to lie too high it had a further start, which was built from a like layer with another tail or on a like face, or came from a longer search on the potential.", "known_errors": "This kind of calculation missed our marks against measured monolayers, each of which was compared at its measured density, or else at the one with the lowest energy per molecule. For 33 layers the change of work function was off by 0.5 to 0.6 eV (69 to 87%, by the functional), mostly too negative, which is about as poor as guessing one value. Only 8 of those were measured from a clean face, and there rev-vdW-DF2 was off by 0.4 eV (56%). The tilts of 22 were off by 23° (109%), mostly too large. The thicknesses of 13 were off by 18%, and the densities of 18 by 19%, both mostly too small. The energies are unchecked. A second, harder search of 55 random layers found a packing over 0.1 eV lower for 3 of them, by up to 0.3 eV (16%). It moved their changes of work function, which depend strongly on the packing, by about 0.14 eV (12%) on average, and by up to 1.6 eV. Finer k-points moved 16 layers' energies by at most 0.02 eV (0.3% on average). The layer is a perfect crystal with at most three molecules in its cell, on a flat face. So small a cell can space the heads unevenly, which overstates a layer's crowding. A real layer has disordered chains, domains and pinholes, and may rebuild the face, as thiolates do on Cu, Ag and Au by binding adatoms. The search started from the stated form of the head, with acidic protons free to move, so another form may be lower. No barrier to forming the layer, or to its falling apart, was calculated. The energies leave out the entropy that a gas loses on binding, and any solvent, so they don't by themselves say which density forms. ", "face": {"name": "bare α-Al₂O₃(0001)", "made": "The slab was cut from the bulk crystal, with 4 Al–O₃–Al layers, of which the lowest is held. Its back is bare and relaxed. It keeps the lattice constants of r²SCAN+rVV10, and was relaxed again in each layer's own cell."}, "molecule": {"formula": "C₃H₆O₂", "smiles": "OC(=O)CC", "R": "ethyl"}, "equation": "R–COOH → RCOO* + H*", "notation": "* marks what is on the face, and a negative energy is downhill from the clean face and the gas. The H* is on one of the face's anions. A tilt is from the face's normal, and the thickness runs from the clean face's highest atom to each molecule's highest, both other than H, and is averaged over the cell's molecules. The change of work function is that of the vacuum level over the face, against that under the slab. It leaves out band bending.", "layers": [{"molecules_per_nm²": 5.11, "area_per_molecule_Å²": 19.6, "molecules_in_the_cell": 1, "k_points": "4×4", "energy_of_the_equation_per_molecule_eV": {"rev-vdW-DF2": -2.3, "r²SCAN+rVV10": -2.45, "optB88-vdW": -2.5, "BEEF-vdW": -2.02}, "energy_per_area_in_rev-vdW-DF2_eV_per_nm²": -11.8, "change_of_work_function_eV": {"rev-vdW-DF2": -0.61, "r²SCAN+rVV10": -0.54, "optB88-vdW": -0.6, "BEEF-vdW": -0.5}, "thickness_Å": 4.4, "each_molecule's_bonds_to_the_face_Å": ["O–Al 1.79"], "packings_relaxed_with_the_potential": 199, "DFT's_other_packings_above_it_eV_per_molecule": [0.04, 0.1]}, {"molecules_per_nm²": 3.41, "area_per_molecule_Å²": 29.3, "molecules_in_the_cell": 2, "k_points": "2×4", "energy_of_the_equation_per_molecule_eV": {"rev-vdW-DF2": -2.44, "r²SCAN+rVV10": -2.52, "optB88-vdW": -2.63, "BEEF-vdW": -2.29}, "energy_per_area_in_rev-vdW-DF2_eV_per_nm²": -8.3, "change_of_work_function_eV": {"rev-vdW-DF2": -0.99, "r²SCAN+rVV10": -0.97, "optB88-vdW": -0.99, "BEEF-vdW": -0.92}, "thickness_Å": 4.5, "each_molecule's_bonds_to_the_face_Å": ["O–Al 1.86, O–Al 1.86", "O–Al 1.82"], "packings_relaxed_with_the_potential": 444, "DFT's_other_packings_above_it_eV_per_molecule": [0.05, 0.13, 0.15]}, {"molecules_per_nm²": 2.56, "area_per_molecule_Å²": 39.1, "molecules_in_the_cell": 1, "k_points": "2×4", "energy_of_the_equation_per_molecule_eV": {"rev-vdW-DF2": -2.34, "r²SCAN+rVV10": -2.47, "optB88-vdW": -2.49, "BEEF-vdW": -2.16}, "energy_per_area_in_rev-vdW-DF2_eV_per_nm²": -6.0, "change_of_work_function_eV": {"rev-vdW-DF2": -0.49, "r²SCAN+rVV10": -0.46, "optB88-vdW": -0.48, "BEEF-vdW": -0.4}, "thickness_Å": 4.9, "each_molecule's_bonds_to_the_face_Å": ["O–Al 1.80"], "packings_relaxed_with_the_potential": 177, "DFT's_other_packings_above_it_eV_per_molecule": [0.01, 0.1]}], "between_the_densities": {"molecules_per_nm²_with_the_lowest_energy_per_molecule": {"rev-vdW-DF2": 3.41, "r²SCAN+rVV10": 3.41, "optB88-vdW": 3.41, "BEEF-vdW": 3.41}, "one_density_is_within_0.05_eV_of_the_lowest_in_every_method": true, "energy_of_each_added_molecule_eV": {"from 2.56 to 3.41 per nm²": {"rev-vdW-DF2": -2.7, "r²SCAN+rVV10": -2.7, "optB88-vdW": -3.1, "BEEF-vdW": -2.7}, "from 3.41 to 5.11 per nm²": {"rev-vdW-DF2": -2.0, "r²SCAN+rVV10": -2.3, "optB88-vdW": -2.2, "BEEF-vdW": -1.5}}, "note": "An added molecule's energy is a small difference between two layers, which magnifies their errors several times."}, "structure_of_one_layer": {"molecules_per_nm²": 5.11, "cell_Å": [[4.491, -1.556, 0.0], [-0.898, 4.668, 0.0], [0.0, 0.0, 30.0]], "atoms_Å": ["Al 0.00 0.00 1.00 held", "O 2.92 -0.97 1.14 held", "O 3.87 1.45 1.14 held", "O 1.30 1.07 1.14 held", "Al 0.90 2.59 2.00 held", "Al 2.69 0.52 2.30", "O 0.61 4.04 3.29", "O -0.22 1.62 3.30", "O 2.30 2.11 3.30", "Al 0.01 0.00 4.18", "Al 0.90 2.59 4.64", "O -0.61 3.24 5.52", "O 1.11 0.94 5.51", "O 2.18 3.61 5.49", "Al 2.70 0.55 6.45", "Al -0.08 0.00 6.78", "O 2.38 1.99 7.61", "O 1.47 -0.45 7.82", "O 4.05 -0.03 7.64", "Al 0.85 2.48 8.28", "O 2.03 0.50 10.15", "C 1.56 1.52 10.70", "O 0.86 2.43 10.07", "C 1.82 1.80 12.16", "C 2.95 2.82 12.28", "H 2.08 0.85 12.66", "H 0.90 2.20 12.62", "H 3.16 3.04 13.34", "H 3.87 2.43 11.82", "H 2.67 3.75 11.77", "H 1.68 0.06 8.71"]}, "run_times": ["rev-vdW-DF2 relaxation of a molecule in VASP, with the learned potential PET-MAD-S choosing the steps, 2 runs (11 atoms): 170 to 171 s each on 32 vCPUs (AMD EPYC, Intel Xeon).", "single points of a molecule in VASP, in rev-vdW-DF2, optB88-vdW, BEEF-vdW (11 atoms): 216 s on 32 vCPUs (AMD EPYC).", "single points of a molecule in VASP, in r²SCAN+rVV10 (11 atoms): 245 s on 32 vCPUs (AMD EPYC).", "search over packings with the learned potential PET-MAD-S and D3, 10 runs (31 to 51 atoms): 130 to 399 s each on 16 vCPUs (AMD EPYC, Intel Xeon).", "rev-vdW-DF2 relaxation in VASP, with the learned potential PET-MAD-S choosing the steps, 7 runs (20 to 40 atoms): 263 to 664 s each on 16 vCPUs (AMD EPYC).", "single points in VASP, in rev-vdW-DF2, optB88-vdW, BEEF-vdW, 3 runs (20 to 40 atoms): 376 to 431 s each on 16 vCPUs (AMD EPYC, Intel Xeon).", "single points in VASP, in r²SCAN+rVV10, 6 runs (20 to 82 atoms): 318 to 915 s each on 32 vCPUs (AMD EPYC, Intel Xeon).", "single points in VASP, in rev-vdW-DF2, with spin (31 atoms): 232 s on 16 vCPUs (Intel Xeon).", "search over packings with the learned potential PET-MAD-S and D3, 5 runs (82 atoms): 554 to 1,010 s each on 32 vCPUs (AMD EPYC).", "rev-vdW-DF2 relaxation in VASP, with the learned potential PET-MAD-S choosing the steps, 10 runs (51 to 82 atoms): 294 to 795 s each on 32 vCPUs (AMD EPYC, Intel Xeon).", "single points in VASP, in rev-vdW-DF2, optB88-vdW, BEEF-vdW, 3 runs (51 to 82 atoms): 543 to 816 s each on 32 vCPUs (AMD EPYC, Intel Xeon).", "single points in VASP, in rev-vdW-DF2, with spin, 2 runs (51 to 82 atoms): 309 to 527 s each on 32 vCPUs (AMD EPYC, Intel Xeon)."]}